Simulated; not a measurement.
{"series": "Thermal ALD on tetragonal MoSi₂(112) from Mo(N(CH3)2)4", "what_changes": "the co-reactant", "about": "These values are gathered from the members' own records, and the series may have further members that aren't given here. A pair of members is compared in the methods that have both. The methods disagree on it if two put it in opposite orders, each by more than any stated margin, and it's otherwise too close to tell if one is within that margin. Signs are counted likewise. A percentage is null where the mean size is within the margin. Agreement between methods doesn't show that they're right.", "quantities": [{"quantity": "the lowest temperature at which the film grows, limited or not, in K", "methods_and_checks": ["Our own mean-field simulations of thermal ALD on one face of the film, every 25 °C from 50 to 650 °C, with rate constants from plane-wave DFT: rev-vdW-DF2's structures and vibrations, and each functional's single points. Doses are 10 Pa of the precursor for 2 s and 100 Pa of each co-reactant for 10 s. optB88-vdW is close kin to rev-vdW-DF2, and RPBE has no dispersion, which can give a molecule a false barrier to landing. The model has only the film's own surface and buries free carbon only where a quantity says so, so it can miss the decomposition that ends a real window. It assumes that by-products never return, so that an uphill cycle can run, that a dose of Si or B limits itself, and that just one layer of a compound film can react in a cycle, and mixes freely. It also assumes that H and a co-reactant's own species don't crowd the precursor's, though in DFT's layers they do. Many windows rest on that, so a note gives rev-vdW-DF2's value with shared crowding where it differs. Each cycle has its own list of steps, whose choice can change a carbon-bearing precursor's growth hundreds of times, and decide whether there is any. A full layer can jam, since a step's products need their whole size in it, which can give a false lack of growth. Growth can be very sensitive to those sizes: making one residue 7% smaller cut one cycle's a hundredfold, and giving fragments that differ only in H their own sizes, in place of one, moved some onsets by over 200 K, in several functionals alike. Growth counts as the film's where it's near its composition, the precursor doesn't go on depositing with its residues, and no one foreign solid stays favoured, with over one atom a nm² of its foreign elements on the face, through all the doses (in unlimited growth, the precursor's) of the last cycle, or of most of the last ones where they swing. One usually is after some dose, so a real film may be impure. Growth doesn't count as self-limited where a longer dose of the precursor, or of a co-reactant with Al or Zn, was found to raise the deposit steeply, to several layers. All four functionals put every checked deposition from a halide, a carbonyl or RuO4 too far uphill, by about half of its enthalpy's mean size, so a lack of growth, or etching, may be false even where they agree. This model missed our pass mark against published processes (70% of each outcome right, and temperatures within 50 K, better than guessing their median and 75% in order). So did an earlier version, whose cases guided its changes. It ran at its own doses, on flat faces, and is fitted to no case, but wasn't built blind to any. Growth counted, self-limited or not, at any temperature that the paper tried, unless one foreign solid stayed favoured. The figures are rev-vdW-DF2's. Its new cases are too few for a pass. Of 6 processes that grew the metal, it grew it in 3, but all of those are just old cases with one more dose. In 6 that grew an oxide or a nitride, it grew no metal, but nothing else either. For 7 precursors, its temperatures of decomposition were a mean 219 K from the published ones (42% of the absolute temperature; +162 K with its sign), or 120 K (23%; +40 K) if their carbon can become graphite, against 85 K for guessing their median. Many of the published ones are only upper bounds, and one is disputed. On the old cases, which are no test of the changes, it grew the metal in 19 of the 24 that did (RPBE in 4, and rev-vdW-DF2 in 2 if every adsorbate crowds every other), and wrongly in 3 of the 11 that didn't. It was off by 78 K (16%; +58 K) in 18 lowest reported temperatures of growth, against 47 K for guessing, and by 267 K (50%; +255 K) in 8 of decomposition, or 126 K (24%; +37 K) with graphite, against 86 K. Temperatures outside 50 to 650 °C count as those ends, and without graphite 9 of the 15 precursors didn't decompose below 650 °C. Most of the processes that grew the metal burn the ligands of Ru, Rh or Ir, and none confirms the model's growth from a chloride, or of a silicide or an aluminide. The model also missed our pass mark on published processes for Co, Cu, Ni, Pt, W and four nitrides, with no silicide or aluminide among them. They were listed beforehand, but the model was then changed after runs on closely related cycles, and a few weren't calculated. In rev-vdW-DF2 it grew the metal in 13 of 15 that did (7 if every adsorbate crowds every other, and 4 in RPBE), though two of those were only a Cu precursor's own decomposition. The count stayed at 13 until more of nitrogen's steps were added, which made it 14, but that came after these results had been seen, so the gain is no test. It grew the metal in just 2 of 12 more that had been set aside as poorer tests. It grew a conducting nitride in 2 of 10 that did, and only from 450 °C. Of 28 that gave an oxide, another nitride or nothing, it wrongly grew the conductor in 11 (4 with that crowding), and nothing in 14. With O₂ or O₃ as the only co-reactant, all 12 processes of Co, Cu, Ni and W really gave oxides, but it gave the metal in 7. It was off by a mean 122 K (23% of the absolute temperature; +89 K with its sign) in 11 lowest reported temperatures of growth, most of all on the nitrides, against 79 K for guessing their median. In 11 temperatures of decomposition, many only bounds and none on Cu or Ni, it was off by 264 K (51%; +264 K), or 135 K (26%; +84 K) with graphite, against 66 K. Those figures count as 650 °C the 2 that didn't grow below that, and the 7 that didn't decompose (1 with graphite)."], "members": [{"member": "Si2Cl6 and then H2", "note": "None up to 923 K in rev-vdW-DF2, r²SCAN+rVV10, optB88-vdW and RPBE. Any metal from the precursor by itself grows at this compound face's rates, though it would soon cover the face, so such growth may be false. The precursor's carbon has no sink in the model's main runs, so any that stays shuts the face, and limits the growth by assumption. A lack of deposition by the precursor alone, or a window's upper end, is therefore no sign that it's stable. In the other limit, if its carbon can also become graphite with no barrier, which may be too easy, the precursor alone first goes on depositing at 175 °C in rev-vdW-DF2. Only bare C atoms and chains become graphite, so any other fragments can jam the face, and delay that by over 100 K."}, {"member": "Si2H6", "note": "None up to 923 K in RPBE. With shared crowding, none. Any metal from the precursor by itself grows at this compound face's rates, though it would soon cover the face, so such growth may be false. The precursor's carbon has no sink in the model's main runs, so any that stays shuts the face, and limits the growth by assumption. A lack of deposition by the precursor alone, or a window's upper end, is therefore no sign that it's stable. In the other limit, if its carbon can also become graphite with no barrier, which may be too easy, the precursor alone first goes on depositing at 175 °C in rev-vdW-DF2. Only bare C atoms and chains become graphite, so any other fragments can jam the face, and delay that by over 100 K. Near or below the simulated amounts of Si*, DFT's layers rebuild the face or react, so their saturation is unsure, and a real face may go on reacting.", "rev-vdW-DF2": 423.0, "r²SCAN+rVV10": 473.0, "optB88-vdW": 448.0}, {"member": "Si3H8", "note": "None up to 923 K in RPBE. With shared crowding, none. The cycles already deposit from 473 K in r²SCAN+rVV10 (solid Si3N4), and only the favouring of that solid keeps this from counting. How much of it would form wasn't calculated. Any metal from the precursor by itself grows at this compound face's rates, though it would soon cover the face, so such growth may be false. The precursor's carbon has no sink in the model's main runs, so any that stays shuts the face, and limits the growth by assumption. A lack of deposition by the precursor alone, or a window's upper end, is therefore no sign that it's stable. In the other limit, if its carbon can also become graphite with no barrier, which may be too easy, the precursor alone first goes on depositing at 175 °C in rev-vdW-DF2. Only bare C atoms and chains become graphite, so any other fragments can jam the face, and delay that by over 100 K. Near or below the simulated amounts of Si*, DFT's layers rebuild the face or react, so their saturation is unsure, and a real face may go on reacting.", "rev-vdW-DF2": 423.0, "r²SCAN+rVV10": 648.0, "optB88-vdW": 423.0}, {"member": "SiCl4 and then H2", "note": "None up to 923 K in rev-vdW-DF2, r²SCAN+rVV10, optB88-vdW and RPBE. Any metal from the precursor by itself grows at this compound face's rates, though it would soon cover the face, so such growth may be false. The precursor's carbon has no sink in the model's main runs, so any that stays shuts the face, and limits the growth by assumption. A lack of deposition by the precursor alone, or a window's upper end, is therefore no sign that it's stable. In the other limit, if its carbon can also become graphite with no barrier, which may be too easy, the precursor alone first goes on depositing at 175 °C in rev-vdW-DF2. Only bare C atoms and chains become graphite, so any other fragments can jam the face, and delay that by over 100 K."}, {"member": "SiH2I2", "note": "None up to 923 K in rev-vdW-DF2, r²SCAN+rVV10, optB88-vdW and RPBE. Any metal from the precursor by itself grows at this compound face's rates, though it would soon cover the face, so such growth may be false. The precursor's carbon has no sink in the model's main runs, so any that stays shuts the face, and limits the growth by assumption. A lack of deposition by the precursor alone, or a window's upper end, is therefore no sign that it's stable. In the other limit, if its carbon can also become graphite with no barrier, which may be too easy, the precursor alone first goes on depositing at 175 °C in rev-vdW-DF2. Only bare C atoms and chains become graphite, so any other fragments can jam the face, and delay that by over 100 K."}, {"member": "SiH3CH3", "note": "None up to 923 K in rev-vdW-DF2, r²SCAN+rVV10, optB88-vdW and RPBE. The cycles already deposit from 523 K in rev-vdW-DF2 (solid C), 498 K in r²SCAN+rVV10 (solid C) and 523 K in optB88-vdW (solid C), and only the favouring of that solid keeps this from counting. How much of it would form wasn't calculated. Any metal from the precursor by itself grows at this compound face's rates, though it would soon cover the face, so such growth may be false. The precursor's carbon has no sink in the model's main runs, so any that stays shuts the face, and limits the growth by assumption. A lack of deposition by the precursor alone, or a window's upper end, is therefore no sign that it's stable. In the other limit, if its carbon can also become graphite with no barrier, which may be too easy, the precursor alone first goes on depositing at 175 °C in rev-vdW-DF2. Only bare C atoms and chains become graphite, so any other fragments can jam the face, and delay that by over 100 K. Near or below the simulated amounts of CHC*, DFT's layers rebuild the face or react, so their saturation is unsure, and a real face may go on reacting."}, {"member": "SiH3Cl", "note": "None up to 923 K in rev-vdW-DF2, r²SCAN+rVV10, optB88-vdW and RPBE. Any metal from the precursor by itself grows at this compound face's rates, though it would soon cover the face, so such growth may be false. The precursor's carbon has no sink in the model's main runs, so any that stays shuts the face, and limits the growth by assumption. A lack of deposition by the precursor alone, or a window's upper end, is therefore no sign that it's stable. In the other limit, if its carbon can also become graphite with no barrier, which may be too easy, the precursor alone first goes on depositing at 175 °C in rev-vdW-DF2. Only bare C atoms and chains become graphite, so any other fragments can jam the face, and delay that by over 100 K."}, {"member": "SiH3N(CH3)2", "note": "None up to 923 K in RPBE. With shared crowding, 448 K. The cycles already deposit from 448 K in rev-vdW-DF2 (solid Si3N4) and 498 K in r²SCAN+rVV10 (solid Si3N4), and only the favouring of that solid keeps this from counting. How much of it would form wasn't calculated. Any metal from the precursor by itself grows at this compound face's rates, though it would soon cover the face, so such growth may be false. The precursor's carbon has no sink in the model's main runs, so any that stays shuts the face, and limits the growth by assumption. A lack of deposition by the precursor alone, or a window's upper end, is therefore no sign that it's stable. In the other limit, if its carbon can also become graphite with no barrier, which may be too easy, the precursor alone first goes on depositing at 175 °C in rev-vdW-DF2. Only bare C atoms and chains become graphite, so any other fragments can jam the face, and delay that by over 100 K. Near or below the simulated amounts of Si*, DFT's layers rebuild the face or react, so their saturation is unsure, and a real face may go on reacting.", "rev-vdW-DF2": 748.0, "r²SCAN+rVV10": 673.0, "optB88-vdW": 448.0}, {"member": "SiH4", "note": "None up to 923 K in rev-vdW-DF2, optB88-vdW and RPBE. The cycles already deposit from 473 K in rev-vdW-DF2 (solid Si3N4), and only the favouring of that solid keeps this from counting. How much of it would form wasn't calculated. Any metal from the precursor by itself grows at this compound face's rates, though it would soon cover the face, so such growth may be false. The precursor's carbon has no sink in the model's main runs, so any that stays shuts the face, and limits the growth by assumption. A lack of deposition by the precursor alone, or a window's upper end, is therefore no sign that it's stable. In the other limit, if its carbon can also become graphite with no barrier, which may be too easy, the precursor alone first goes on depositing at 175 °C in rev-vdW-DF2. Only bare C atoms and chains become graphite, so any other fragments can jam the face, and delay that by over 100 K.", "r²SCAN+rVV10": 473.0}, {"member": "SiH4 and then H2", "note": "None up to 923 K in optB88-vdW and RPBE. With shared crowding, none. Any metal from the precursor by itself grows at this compound face's rates, though it would soon cover the face, so such growth may be false. The precursor's carbon has no sink in the model's main runs, so any that stays shuts the face, and limits the growth by assumption. A lack of deposition by the precursor alone, or a window's upper end, is therefore no sign that it's stable. In the other limit, if its carbon can also become graphite with no barrier, which may be too easy, the precursor alone first goes on depositing at 175 °C in rev-vdW-DF2. Only bare C atoms and chains become graphite, so any other fragments can jam the face, and delay that by over 100 K.", "rev-vdW-DF2": 423.0, "r²SCAN+rVV10": 473.0}, {"member": "SiHCl3 and then H2", "note": "None up to 923 K in rev-vdW-DF2, r²SCAN+rVV10, optB88-vdW and RPBE. Any metal from the precursor by itself grows at this compound face's rates, though it would soon cover the face, so such growth may be false. The precursor's carbon has no sink in the model's main runs, so any that stays shuts the face, and limits the growth by assumption. A lack of deposition by the precursor alone, or a window's upper end, is therefore no sign that it's stable. In the other limit, if its carbon can also become graphite with no barrier, which may be too easy, the precursor alone first goes on depositing at 175 °C in rev-vdW-DF2. Only bare C atoms and chains become graphite, so any other fragments can jam the face, and delay that by over 100 K."}], "agreement": {"margin": 25.0, "all methods": {"on_each_member's_sign": {"agree": 4, "disagree": 0}, "on_each_pair's_order": {"agree": 1, "disagree": 0, "too_close_to_tell": 5}}, "rev-vdW-DF2 against r²SCAN+rVV10": {"on_each_member's_sign": {"agree": 4, "disagree": 0}, "on_each_pair's_order": {"agree": 2, "disagree": 0, "too_close_to_tell": 4}, "mean_difference": -62.5, "mean_absolute_difference_as_percent_of_the_mean_size": 17.6, "mean_absolute_difference_in_changes_between_members_as_percent_of_their_mean_size": 116.1}, "optB88-vdW against r²SCAN+rVV10": {"on_each_member's_sign": {"agree": 3, "disagree": 0}, "on_each_pair's_order": {"agree": 0, "disagree": 0, "too_close_to_tell": 3}, "mean_difference": -158.0, "mean_absolute_difference_as_percent_of_the_mean_size": 26.5, "mean_absolute_difference_in_changes_between_members_as_percent_of_their_mean_size": 100.0}}}, {"quantity": "the width of the film's window of self-limited growth up to 400 °C, in K (25 for each temperature in it)", "methods_and_checks": ["Our own mean-field simulations of thermal ALD on one face of the film, every 25 °C from 50 to 650 °C, with rate constants from plane-wave DFT: rev-vdW-DF2's structures and vibrations, and each functional's single points. Doses are 10 Pa of the precursor for 2 s and 100 Pa of each co-reactant for 10 s. optB88-vdW is close kin to rev-vdW-DF2, and RPBE has no dispersion, which can give a molecule a false barrier to landing. The model has only the film's own surface and buries free carbon only where a quantity says so, so it can miss the decomposition that ends a real window. It assumes that by-products never return, so that an uphill cycle can run, that a dose of Si or B limits itself, and that just one layer of a compound film can react in a cycle, and mixes freely. It also assumes that H and a co-reactant's own species don't crowd the precursor's, though in DFT's layers they do. Many windows rest on that, so a note gives rev-vdW-DF2's value with shared crowding where it differs. Each cycle has its own list of steps, whose choice can change a carbon-bearing precursor's growth hundreds of times, and decide whether there is any. A full layer can jam, since a step's products need their whole size in it, which can give a false lack of growth. Growth can be very sensitive to those sizes: making one residue 7% smaller cut one cycle's a hundredfold, and giving fragments that differ only in H their own sizes, in place of one, moved some onsets by over 200 K, in several functionals alike. Growth counts as the film's where it's near its composition, the precursor doesn't go on depositing with its residues, and no one foreign solid stays favoured, with over one atom a nm² of its foreign elements on the face, through all the doses (in unlimited growth, the precursor's) of the last cycle, or of most of the last ones where they swing. One usually is after some dose, so a real film may be impure. Growth doesn't count as self-limited where a longer dose of the precursor, or of a co-reactant with Al or Zn, was found to raise the deposit steeply, to several layers. All four functionals put every checked deposition from a halide, a carbonyl or RuO4 too far uphill, by about half of its enthalpy's mean size, so a lack of growth, or etching, may be false even where they agree. This model missed our pass mark against published processes (70% of each outcome right, and temperatures within 50 K, better than guessing their median and 75% in order). So did an earlier version, whose cases guided its changes. It ran at its own doses, on flat faces, and is fitted to no case, but wasn't built blind to any. Growth counted, self-limited or not, at any temperature that the paper tried, unless one foreign solid stayed favoured. The figures are rev-vdW-DF2's. Its new cases are too few for a pass. Of 6 processes that grew the metal, it grew it in 3, but all of those are just old cases with one more dose. In 6 that grew an oxide or a nitride, it grew no metal, but nothing else either. For 7 precursors, its temperatures of decomposition were a mean 219 K from the published ones (42% of the absolute temperature; +162 K with its sign), or 120 K (23%; +40 K) if their carbon can become graphite, against 85 K for guessing their median. Many of the published ones are only upper bounds, and one is disputed. On the old cases, which are no test of the changes, it grew the metal in 19 of the 24 that did (RPBE in 4, and rev-vdW-DF2 in 2 if every adsorbate crowds every other), and wrongly in 3 of the 11 that didn't. It was off by 78 K (16%; +58 K) in 18 lowest reported temperatures of growth, against 47 K for guessing, and by 267 K (50%; +255 K) in 8 of decomposition, or 126 K (24%; +37 K) with graphite, against 86 K. Temperatures outside 50 to 650 °C count as those ends, and without graphite 9 of the 15 precursors didn't decompose below 650 °C. Most of the processes that grew the metal burn the ligands of Ru, Rh or Ir, and none confirms the model's growth from a chloride, or of a silicide or an aluminide. The model also missed our pass mark on published processes for Co, Cu, Ni, Pt, W and four nitrides, with no silicide or aluminide among them. They were listed beforehand, but the model was then changed after runs on closely related cycles, and a few weren't calculated. In rev-vdW-DF2 it grew the metal in 13 of 15 that did (7 if every adsorbate crowds every other, and 4 in RPBE), though two of those were only a Cu precursor's own decomposition. The count stayed at 13 until more of nitrogen's steps were added, which made it 14, but that came after these results had been seen, so the gain is no test. It grew the metal in just 2 of 12 more that had been set aside as poorer tests. It grew a conducting nitride in 2 of 10 that did, and only from 450 °C. Of 28 that gave an oxide, another nitride or nothing, it wrongly grew the conductor in 11 (4 with that crowding), and nothing in 14. With O₂ or O₃ as the only co-reactant, all 12 processes of Co, Cu, Ni and W really gave oxides, but it gave the metal in 7. It was off by a mean 122 K (23% of the absolute temperature; +89 K with its sign) in 11 lowest reported temperatures of growth, most of all on the nitrides, against 79 K for guessing their median. In 11 temperatures of decomposition, many only bounds and none on Cu or Ni, it was off by 264 K (51%; +264 K), or 135 K (26%; +84 K) with graphite, against 66 K. Those figures count as 650 °C the 2 that didn't grow below that, and the 7 that didn't decompose (1 with graphite)."], "members": [{"member": "Si2Cl6 and then H2", "note": "Any metal from the precursor by itself grows at this compound face's rates, though it would soon cover the face, so such growth may be false. The precursor's carbon has no sink in the model's main runs, so any that stays shuts the face, and limits the growth by assumption. A lack of deposition by the precursor alone, or a window's upper end, is therefore no sign that it's stable. In the other limit, if its carbon can also become graphite with no barrier, which may be too easy, the precursor alone first goes on depositing at 175 °C in rev-vdW-DF2. Only bare C atoms and chains become graphite, so any other fragments can jam the face, and delay that by over 100 K.", "rev-vdW-DF2": 0.0, "r²SCAN+rVV10": 0.0, "optB88-vdW": 0.0, "RPBE": 0.0}, {"member": "Si2H6", "note": "With shared crowding, 0 K. Any metal from the precursor by itself grows at this compound face's rates, though it would soon cover the face, so such growth may be false. The precursor's carbon has no sink in the model's main runs, so any that stays shuts the face, and limits the growth by assumption. A lack of deposition by the precursor alone, or a window's upper end, is therefore no sign that it's stable. In the other limit, if its carbon can also become graphite with no barrier, which may be too easy, the precursor alone first goes on depositing at 175 °C in rev-vdW-DF2. Only bare C atoms and chains become graphite, so any other fragments can jam the face, and delay that by over 100 K. Near or below the simulated amounts of Si*, DFT's layers rebuild the face or react, so their saturation is unsure, and a real face may go on reacting.", "rev-vdW-DF2": 25.0, "r²SCAN+rVV10": 25.0, "optB88-vdW": 25.0, "RPBE": 0.0}, {"member": "Si3H8", "note": "With shared crowding, 0 K. Any metal from the precursor by itself grows at this compound face's rates, though it would soon cover the face, so such growth may be false. The precursor's carbon has no sink in the model's main runs, so any that stays shuts the face, and limits the growth by assumption. A lack of deposition by the precursor alone, or a window's upper end, is therefore no sign that it's stable. In the other limit, if its carbon can also become graphite with no barrier, which may be too easy, the precursor alone first goes on depositing at 175 °C in rev-vdW-DF2. Only bare C atoms and chains become graphite, so any other fragments can jam the face, and delay that by over 100 K. Near or below the simulated amounts of Si*, DFT's layers rebuild the face or react, so their saturation is unsure, and a real face may go on reacting.", "rev-vdW-DF2": 25.0, "r²SCAN+rVV10": 0.0, "optB88-vdW": 50.0, "RPBE": 0.0}, {"member": "SiCl4 and then H2", "note": "Any metal from the precursor by itself grows at this compound face's rates, though it would soon cover the face, so such growth may be false. The precursor's carbon has no sink in the model's main runs, so any that stays shuts the face, and limits the growth by assumption. A lack of deposition by the precursor alone, or a window's upper end, is therefore no sign that it's stable. In the other limit, if its carbon can also become graphite with no barrier, which may be too easy, the precursor alone first goes on depositing at 175 °C in rev-vdW-DF2. Only bare C atoms and chains become graphite, so any other fragments can jam the face, and delay that by over 100 K.", "rev-vdW-DF2": 0.0, "r²SCAN+rVV10": 0.0, "optB88-vdW": 0.0, "RPBE": 0.0}, {"member": "SiH2I2", "note": "Any metal from the precursor by itself grows at this compound face's rates, though it would soon cover the face, so such growth may be false. The precursor's carbon has no sink in the model's main runs, so any that stays shuts the face, and limits the growth by assumption. A lack of deposition by the precursor alone, or a window's upper end, is therefore no sign that it's stable. In the other limit, if its carbon can also become graphite with no barrier, which may be too easy, the precursor alone first goes on depositing at 175 °C in rev-vdW-DF2. Only bare C atoms and chains become graphite, so any other fragments can jam the face, and delay that by over 100 K.", "rev-vdW-DF2": 0.0, "r²SCAN+rVV10": 0.0, "optB88-vdW": 0.0, "RPBE": 0.0}, {"member": "SiH3CH3", "note": "Any metal from the precursor by itself grows at this compound face's rates, though it would soon cover the face, so such growth may be false. The precursor's carbon has no sink in the model's main runs, so any that stays shuts the face, and limits the growth by assumption. A lack of deposition by the precursor alone, or a window's upper end, is therefore no sign that it's stable. In the other limit, if its carbon can also become graphite with no barrier, which may be too easy, the precursor alone first goes on depositing at 175 °C in rev-vdW-DF2. Only bare C atoms and chains become graphite, so any other fragments can jam the face, and delay that by over 100 K. Near or below the simulated amounts of CHC*, DFT's layers rebuild the face or react, so their saturation is unsure, and a real face may go on reacting.", "rev-vdW-DF2": 0.0, "r²SCAN+rVV10": 0.0, "optB88-vdW": 0.0, "RPBE": 0.0}, {"member": "SiH3Cl", "note": "Any metal from the precursor by itself grows at this compound face's rates, though it would soon cover the face, so such growth may be false. The precursor's carbon has no sink in the model's main runs, so any that stays shuts the face, and limits the growth by assumption. A lack of deposition by the precursor alone, or a window's upper end, is therefore no sign that it's stable. In the other limit, if its carbon can also become graphite with no barrier, which may be too easy, the precursor alone first goes on depositing at 175 °C in rev-vdW-DF2. Only bare C atoms and chains become graphite, so any other fragments can jam the face, and delay that by over 100 K.", "rev-vdW-DF2": 0.0, "r²SCAN+rVV10": 0.0, "optB88-vdW": 0.0, "RPBE": 0.0}, {"member": "SiH3N(CH3)2", "note": "With shared crowding, 25 K. Any metal from the precursor by itself grows at this compound face's rates, though it would soon cover the face, so such growth may be false. The precursor's carbon has no sink in the model's main runs, so any that stays shuts the face, and limits the growth by assumption. A lack of deposition by the precursor alone, or a window's upper end, is therefore no sign that it's stable. In the other limit, if its carbon can also become graphite with no barrier, which may be too easy, the precursor alone first goes on depositing at 175 °C in rev-vdW-DF2. Only bare C atoms and chains become graphite, so any other fragments can jam the face, and delay that by over 100 K. Near or below the simulated amounts of Si*, DFT's layers rebuild the face or react, so their saturation is unsure, and a real face may go on reacting.", "rev-vdW-DF2": 0.0, "r²SCAN+rVV10": 0.0, "optB88-vdW": 0.0, "RPBE": 0.0}, {"member": "SiH4", "note": "Any metal from the precursor by itself grows at this compound face's rates, though it would soon cover the face, so such growth may be false. The precursor's carbon has no sink in the model's main runs, so any that stays shuts the face, and limits the growth by assumption. A lack of deposition by the precursor alone, or a window's upper end, is therefore no sign that it's stable. In the other limit, if its carbon can also become graphite with no barrier, which may be too easy, the precursor alone first goes on depositing at 175 °C in rev-vdW-DF2. Only bare C atoms and chains become graphite, so any other fragments can jam the face, and delay that by over 100 K.", "rev-vdW-DF2": 0.0, "r²SCAN+rVV10": 25.0, "optB88-vdW": 0.0, "RPBE": 0.0}, {"member": "SiH4 and then H2", "note": "With shared crowding, 0 K. Any metal from the precursor by itself grows at this compound face's rates, though it would soon cover the face, so such growth may be false. The precursor's carbon has no sink in the model's main runs, so any that stays shuts the face, and limits the growth by assumption. A lack of deposition by the precursor alone, or a window's upper end, is therefore no sign that it's stable. In the other limit, if its carbon can also become graphite with no barrier, which may be too easy, the precursor alone first goes on depositing at 175 °C in rev-vdW-DF2. Only bare C atoms and chains become graphite, so any other fragments can jam the face, and delay that by over 100 K.", "rev-vdW-DF2": 25.0, "r²SCAN+rVV10": 25.0, "optB88-vdW": 0.0, "RPBE": 0.0}, {"member": "SiHCl3 and then H2", "note": "Any metal from the precursor by itself grows at this compound face's rates, though it would soon cover the face, so such growth may be false. The precursor's carbon has no sink in the model's main runs, so any that stays shuts the face, and limits the growth by assumption. A lack of deposition by the precursor alone, or a window's upper end, is therefore no sign that it's stable. In the other limit, if its carbon can also become graphite with no barrier, which may be too easy, the precursor alone first goes on depositing at 175 °C in rev-vdW-DF2. Only bare C atoms and chains become graphite, so any other fragments can jam the face, and delay that by over 100 K.", "rev-vdW-DF2": 0.0, "r²SCAN+rVV10": 0.0, "optB88-vdW": 0.0, "RPBE": 0.0}], "agreement": {"margin": 25.0, "all methods but RPBE": {"on_each_member's_sign": {"agree": 0, "disagree": 0, "too_close_to_tell": 11}, "on_each_pair's_order": {"agree": 0, "disagree": 0, "too_close_to_tell": 55}}, "all methods": {"on_each_member's_sign": {"agree": 0, "disagree": 0, "too_close_to_tell": 11}, "on_each_pair's_order": {"agree": 0, "disagree": 0, "too_close_to_tell": 55}}, "r²SCAN+rVV10 against rev-vdW-DF2": {"on_each_member's_sign": {"agree": 0, "disagree": 0, "too_close_to_tell": 11}, "on_each_pair's_order": {"agree": 0, "disagree": 0, "too_close_to_tell": 55}, "mean_difference": 0.0, "mean_absolute_difference_as_percent_of_the_mean_size": null, "mean_absolute_difference_in_changes_between_members_as_percent_of_their_mean_size": null}, "optB88-vdW against rev-vdW-DF2": {"on_each_member's_sign": {"agree": 0, "disagree": 0, "too_close_to_tell": 11}, "on_each_pair's_order": {"agree": 0, "disagree": 0, "too_close_to_tell": 55}, "mean_difference": 0.0, "mean_absolute_difference_as_percent_of_the_mean_size": null, "mean_absolute_difference_in_changes_between_members_as_percent_of_their_mean_size": null}, "RPBE against rev-vdW-DF2": {"on_each_member's_sign": {"agree": 0, "disagree": 0, "too_close_to_tell": 11}, "on_each_pair's_order": {"agree": 0, "disagree": 0, "too_close_to_tell": 55}, "mean_difference": -6.82, "mean_absolute_difference_as_percent_of_the_mean_size": null, "mean_absolute_difference_in_changes_between_members_as_percent_of_their_mean_size": null}}}]}